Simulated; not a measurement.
{"formula": "Y2SeF4", "space_group": "R-3m", "property": "orbital make-up of the electronic states", "method": {"name": "r²SCAN, with Löwdin's projections of the states", "program": "our DFT code", "known_error": "In our tests on 61 crystals, our DFT code and VASP agreed within 0.05 eV on a centre and 1 point on a share nine times in ten, but another choice of orbitals often changes a share by 10 to 60% of itself, and typically moves a centre by 0.1 eV, or by 0.3 for an early metal's d and 0.7 for a metal's p."}, "notes": ["Our DFT code projects the states on free atoms' orbitals, made orthogonal by Löwdin's method, and our own script averages over energy, so counts and shares are approximate.", "A shell's centre is the mean energy of the middle 80% of its filled states, over all its element's atoms, and its marks are the means around their 10% and 90% points. Its count includes its share of the bonds, so a formally empty shell has one too.", "What a shell has below the lowest energy that is counted, as in the 2s bands of N, O and F, is left out, so its count can be short.", "Energies are from the valence-band top, and states are counted down to −12 eV. A shell may have gaps between its marks, so its centre is a mean and needn't be a level. Weight in a distant band can pull a mark far out, and the centre too.", "The shares of the highest filled and the lowest empty state are means over any states that are degenerate with them. Those within 0.3 eV can differ, since a flatter band nearby can outweigh that state.", "The rest of the states lies in shells that aren't named, such as most elements' outer s, or in no orbital, as between the atoms. Most metals' empty p shells aren't projected on, so their neighbours' counts and shares take in part of that weight.", "The d shell of Y is wide enough to take in part of the neighbours' states, so its weight in the filled states can be too high.", "These states are calculated without spin–orbit coupling, which would split Se 4p.", "The remaining notes are on the crystal's structure and ground state.", "The gap of a halide in r²SCAN is typically 25 to 35% too narrow, by our tests."], "values": {"filled_shells": {"Y 4d": {"electrons_per_atom": 1.2, "centre_eV": -4.79, "lower_mark_eV": -8.8, "upper_mark_eV": -1.0}, "Se 4p": {"electrons_per_atom": 4.8, "centre_eV": -1.38, "lower_mark_eV": -2.7, "upper_mark_eV": -0.5}, "F 2p": {"electrons_per_atom": 5.6, "centre_eV": -5.54, "lower_mark_eV": -6.9, "upper_mark_eV": -4.2}}, "shares_within_0.3_eV_of_the_valence_band_top_percent": {"Se 4p": 84, "Y 4d": 12, "F 2p": 3, "the rest": 1}, "shares_within_0.3_eV_of_the_conduction_band_bottom_percent": {"Y 4d": 81, "F 2p": 1, "the rest": 18}, "shares_of_the_highest_filled_state_percent": {"Se 4p": 86, "Y 4d": 10, "F 2p": 4, "the rest": 1}, "shares_of_the_lowest_empty_state_percent": {"Y 4d": 80, "the rest": 20}}, "structure": {"cell": {"a": 3.949, "c": 22.262}, "sites": [["Y", "6c", 0, 0, 0.2418], ["Se", "3a", 0, 0, 0], ["F", "6c", 0, 0, 0.1401], ["F", "6c", 0, 0, 0.4315]], "relaxed_in": "r²SCAN", "starting_structure": "a guess, made by putting other elements into another crystal's structure, and relaxing or resizing it with learned potentials"}, "ground_state": {"method": "r²SCAN", "program": "our DFT code", "energy_above_hull_meV_per_atom": 22, "magnetic_order": "none"}, "run_times": {"this_property": ["Our DFT code, r²SCAN single point with density of states (7 atoms, 8×8×8 k-mesh, 16×16×16 k-mesh for the density of states): 9 s on 16 vCPUs (AMD EPYC)."]}}